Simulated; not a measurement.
{"formula": "CoAuS2", "space_group": "R-3m", "property": "effective masses", "method": {"name": "r²SCAN without spin–orbit coupling or phonons, as the bare bands' conductivity masses, averaged over each edge's carriers at 300 K", "program": "The DFT code and BoltzTraP2 26.3.1", "known_error": "We have no test on the edges of a gap that may lie between d levels, whose masses depend strongly on the functional."}, "notes": ["A carrier's mass is the harmonic mean over directions.", "The distance to the next band is the least at one k-point, among the states within 0.1 eV of the edge.", "Spin–orbit coupling on its heavy atoms can change the masses markedly.", "Spin–orbit coupling splits a degenerate valence top, and can make the holes' density-of-states mass lighter.", "Coordinates of k are in the reciprocal axes of the conventional cell.", "The remaining notes are on the crystal's structure and ground state.", "With spin–orbit coupling a gap in r²SCAN is usually too narrow, so it needn't be nearer the real one than the gap without."], "caution": "Some of these results are doubtful; see the notes after them.", "structure": {"cell": {"a": 3.358, "c": 20.704}, "sites": [["Co", "3a", 0, 0, 0], ["Au", "3b", 0, 0, 0.5], ["S", "6c", 0, 0, 0.3883]], "relaxed_in": "r²SCAN", "starting_structure": "a guess, made by putting other elements into a known structure and scaling its cell"}, "values": {"electron_mass_mₑ": 0.54, "electron_masses_by_direction_mₑ": {"in the ab plane": 0.67, "along c": 0.38}, "electron_density_of_states_mass_mₑ": 1.9, "effective_density_of_conduction_states_at_300_K_per_cm3": 6.5e+19, "conduction_bottom_at": "near k = (0, 0.33, 0.87)", "distance_to_the_next_conduction_band_eV": 1.64, "hole_mass_mₑ": 0.98, "hole_masses_by_direction_mₑ": {"in the ab plane": 1.4, "along c": 0.61}, "hole_density_of_states_mass_mₑ": 2.5, "effective_density_of_valence_states_at_300_K_per_cm3": 1e+20, "valence_top_at": "zone-boundary point k = (0, 0, 1.5)", "distance_to_the_next_valence_band_eV": 0.0}, "ground_state": {"method": "r²SCAN", "program": "dft", "energy_above_hull_meV_per_atom": 0, "magnetic_order": "none"}, "notes_on_the_results": {"notes": ["Two bands meet at the valence top, to within 5 meV.", "The gap of these bands, 0.57 eV, is well under HSE06's with spin–orbit coupling, 1.19, but HSE06 can overstate the gaps of such compounds, so either may be the nearer.", "The remaining notes are on the crystal's structure and ground state.", "The crystal's relaxation began in space group P2_1/m with 8 atoms in the primitive cell, and ended within 0.03 Å of the higher symmetry of space group R-3m.", "At its size, the gap in r²SCAN is typically 20 to 40% too narrow, by our tests, and can be under half the real one."]}, "run_times": {"this_property": ["r²SCAN single point with band energies, 6 runs (4 atoms, 432 k-points): from 5 s (bands at 21 k-points) to 13 s (bands at 320 k-points) on 4 vCPUs (AMD EPYC), summing to 55 s.", "BoltzTraP2, band interpolation and Boltzmann transport (4 atoms, 3 bands, 609 irreducible k-points): 44 s on 4 vCPUs (AMD EPYC).", "Together these used 6.6 vCPU-minutes."]}}